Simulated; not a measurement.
{"series": "Reactions of Ir(C2H4)2Cp in the gas: exchange at Ir–Cp", "what_changes": "the other molecule", "about": "These values are gathered from the members' own records, and the series may have further members that aren't given here. A pair of members is compared in the methods that have both. The methods disagree on it if two put it in opposite orders, each by more than any stated margin, and it's otherwise too close to tell if one is within that margin. Signs are counted likewise. A percentage is null where the mean size is within the margin. Agreement between methods doesn't show that they're right.", "quantities": [{"quantity": "the reaction's enthalpy at 298 K, in kJ/mol", "methods_and_checks": ["Single points in def2-TZVPD in PySCF, on ωB97X-D3(BJ) structures (or in a few cases ωB97X-V's) that the learned potential OrbMol-v2 proposed, with harmonic thermal terms. Each is one reaction of free molecules in the gas, which was listed by rule, and the pair may react faster in another way. Against measurements on small molecules, ωB97M-V missed three of our five marks. Its reaction enthalpies are off by 7 kJ/mol on average (8%) in 27 cases with no transition metal, which passed, and by 20 (24%) in 14 with one, which missed. Its 16 rates of abstraction are off threefold on average, which passed. Its 12 other rates are off twentyfold, and their changes between like cases by 106%, which missed. The worst are its only two of transition metals: Ti(NMe2)4 with NH3 is ten million times too slow, for no known reason, and Fe(CO)4 with H2, which changes spin, 20,000 times too fast. Its 20 activation energies are off by 7 kJ/mol (42%), which missed. In that order CCSD(T), which lacks that Ti case, is off by 6%, 16%, elevenfold, eightfold and 21%. Four more cases have no calculated rate. Nearly all the rates are of silanes and germanes, and none is of Mo, W, Ru, Rh or Ir, nor of an exchange between centres, a silylation, an addition to an oxo or a transfer of O."], "members": [{"member": "Ir(C2H4)2Cp + Al(CH3)3 → Ir(C2H4)2(CH3) + Al(CH3)2Cp (Cp is cyclopentadienyl, C5H5)", "ωB97M-V": 155.6, "PW6B95-D3(BJ)": 140.2, "PBE0-D3(BJ)": 144.4, "r²SCAN-D4": 130.9}, {"member": "Ir(C2H4)2Cp + AlCl3 → Ir(C2H4)2Cl + AlCpCl2 (Cp is cyclopentadienyl, C5H5)", "note": "Its own record has doubts.", "ωB97M-V": 173.6, "PW6B95-D3(BJ)": 154.9, "PBE0-D3(BJ)": 159.7, "r²SCAN-D4": 154.3}, {"member": "Ir(C2H4)2Cp + AlH3 → IrH(C2H4)2 + AlH2Cp (Cp is cyclopentadienyl, C5H5)", "note": "Its own record has doubts.", "ωB97M-V": 110.3, "PW6B95-D3(BJ)": 95.5, "PBE0-D3(BJ)": 97.6, "r²SCAN-D4": 86.3}, {"member": "Ir(C2H4)2Cp + CH3OH → Ir(C2H4)2(CH3O) + CpH (Cp is cyclopentadienyl, C5H5)", "ωB97M-V": 199.8, "PW6B95-D3(BJ)": 193.2, "PBE0-D3(BJ)": 194.7, "r²SCAN-D4": 173.8}, {"member": "Ir(C2H4)2Cp + HCOOH → Ir(C2H4)2(HCOO) + CpH (Cp is cyclopentadienyl, C5H5)", "ωB97M-V": 101.4, "PW6B95-D3(BJ)": 100.9, "PBE0-D3(BJ)": 106.5, "r²SCAN-D4": 84.3}, {"member": "Ir(C2H4)2Cp + HCl → Ir(C2H4)2Cl + CpH (Cp is cyclopentadienyl, C5H5)", "note": "Its own record has doubts.", "ωB97M-V": 122.5, "PW6B95-D3(BJ)": 114.2, "PBE0-D3(BJ)": 114.9, "r²SCAN-D4": 103.2}, {"member": "Ir(C2H4)2Cp + HI → Ir(C2H4)2I + CpH (Cp is cyclopentadienyl, C5H5)", "ωB97M-V": 102.3, "PW6B95-D3(BJ)": 90.4, "PBE0-D3(BJ)": 90.0, "r²SCAN-D4": 82.9}, {"member": "Ir(C2H4)2Cp + N2H4 → Ir(NH2NH)(C2H4)2 + CpH (Cp is cyclopentadienyl, C5H5)", "ωB97M-V": 138.4, "PW6B95-D3(BJ)": 134.7, "PBE0-D3(BJ)": 131.3, "r²SCAN-D4": 110.2}, {"member": "Ir(C2H4)2Cp + SiH4 → Ir(C2H4)2(SiH3) + CpH (Cp is cyclopentadienyl, C5H5)", "ωB97M-V": 128.6, "PW6B95-D3(BJ)": 118.9, "PBE0-D3(BJ)": 113.8, "r²SCAN-D4": 104.4}], "agreement": {"margin": 4.0, "all methods": {"on_each_member's_sign": {"agree": 9, "disagree": 0}, "on_each_pair's_order": {"agree": 32, "disagree": 1, "too_close_to_tell": 3}}, "PW6B95-D3(BJ) against ωB97M-V": {"on_each_member's_sign": {"agree": 9, "disagree": 0}, "on_each_pair's_order": {"agree": 34, "disagree": 1, "too_close_to_tell": 1}, "mean_difference": -9.96, "mean_absolute_difference_as_percent_of_the_mean_size": 7.3, "mean_absolute_difference_in_changes_between_members_as_percent_of_their_mean_size": 17.9}, "PBE0-D3(BJ) against ωB97M-V": {"on_each_member's_sign": {"agree": 9, "disagree": 0}, "on_each_pair's_order": {"agree": 33, "disagree": 1, "too_close_to_tell": 2}, "mean_difference": -8.84, "mean_absolute_difference_as_percent_of_the_mean_size": 7.3, "mean_absolute_difference_in_changes_between_members_as_percent_of_their_mean_size": 17.1}, "r²SCAN-D4 against ωB97M-V": {"on_each_member's_sign": {"agree": 9, "disagree": 0}, "on_each_pair's_order": {"agree": 32, "disagree": 0, "too_close_to_tell": 4}, "mean_difference": -22.5, "mean_absolute_difference_as_percent_of_the_mean_size": 16.4, "mean_absolute_difference_in_changes_between_members_as_percent_of_their_mean_size": 11.2}}}, {"quantity": "the enthalpy of the fastest path's highest saddle over the free reactants at 298 K, in kJ/mol", "methods_and_checks": ["Single points in def2-TZVPD in PySCF, on ωB97X-D3(BJ) structures (or in a few cases ωB97X-V's) that the learned potential OrbMol-v2 proposed, with harmonic thermal terms. Each is one reaction of free molecules in the gas, which was listed by rule, and the pair may react faster in another way. Against measurements on small molecules, ωB97M-V missed three of our five marks. Its reaction enthalpies are off by 7 kJ/mol on average (8%) in 27 cases with no transition metal, which passed, and by 20 (24%) in 14 with one, which missed. Its 16 rates of abstraction are off threefold on average, which passed. Its 12 other rates are off twentyfold, and their changes between like cases by 106%, which missed. The worst are its only two of transition metals: Ti(NMe2)4 with NH3 is ten million times too slow, for no known reason, and Fe(CO)4 with H2, which changes spin, 20,000 times too fast. Its 20 activation energies are off by 7 kJ/mol (42%), which missed. In that order CCSD(T), which lacks that Ti case, is off by 6%, 16%, elevenfold, eightfold and 21%. Four more cases have no calculated rate. Nearly all the rates are of silanes and germanes, and none is of Mo, W, Ru, Rh or Ir, nor of an exchange between centres, a silylation, an addition to an oxo or a transfer of O."], "members": [{"member": "Ir(C2H4)2Cp + AlCl3 → Ir(C2H4)2Cl + AlCpCl2 (Cp is cyclopentadienyl, C5H5)", "note": "Its own record has doubts.", "ωB97M-V": 16.2, "PW6B95-D3(BJ)": 7.0, "PBE0-D3(BJ)": 7.7, "r²SCAN-D4": 2.0}, {"member": "Ir(C2H4)2Cp + AlH3 → IrH(C2H4)2 + AlH2Cp (Cp is cyclopentadienyl, C5H5)", "note": "Its own record has doubts.", "ωB97M-V": 37.9, "PW6B95-D3(BJ)": 25.6, "PBE0-D3(BJ)": 24.7, "r²SCAN-D4": 17.9}, {"member": "Ir(C2H4)2Cp + CH3OH → Ir(C2H4)2(CH3O) + CpH (Cp is cyclopentadienyl, C5H5)", "ωB97M-V": 127.4, "PW6B95-D3(BJ)": 124.0, "PBE0-D3(BJ)": 115.1, "r²SCAN-D4": 86.8}, {"member": "Ir(C2H4)2Cp + HCOOH → Ir(C2H4)2(HCOO) + CpH (Cp is cyclopentadienyl, C5H5)", "ωB97M-V": 120.6, "PW6B95-D3(BJ)": 114.9, "PBE0-D3(BJ)": 104.6, "r²SCAN-D4": 73.9}, {"member": "Ir(C2H4)2Cp + HI → Ir(C2H4)2I + CpH (Cp is cyclopentadienyl, C5H5)", "ωB97M-V": 98.2, "PW6B95-D3(BJ)": 91.2, "PBE0-D3(BJ)": 87.9, "r²SCAN-D4": 84.7}, {"member": "Ir(C2H4)2Cp + N2H4 → Ir(NH2NH)(C2H4)2 + CpH (Cp is cyclopentadienyl, C5H5)", "ωB97M-V": 148.7, "PW6B95-D3(BJ)": 143.6, "PBE0-D3(BJ)": 130.0, "r²SCAN-D4": 101.4}, {"member": "Ir(C2H4)2Cp + SiH4 → Ir(C2H4)2(SiH3) + CpH (Cp is cyclopentadienyl, C5H5)", "ωB97M-V": 123.8, "PW6B95-D3(BJ)": 121.1, "PBE0-D3(BJ)": 100.9, "r²SCAN-D4": 91.5}], "agreement": {"margin": 4.0, "all methods": {"on_each_member's_sign": {"agree": 6, "disagree": 0, "too_close_to_tell": 1}, "on_each_pair's_order": {"agree": 17, "disagree": 2, "too_close_to_tell": 2}}, "PW6B95-D3(BJ) against ωB97M-V": {"on_each_member's_sign": {"agree": 7, "disagree": 0}, "on_each_pair's_order": {"agree": 19, "disagree": 0, "too_close_to_tell": 2}, "mean_difference": -6.49, "mean_absolute_difference_as_percent_of_the_mean_size": 6.7, "mean_absolute_difference_in_changes_between_members_as_percent_of_their_mean_size": 7.0}, "PBE0-D3(BJ) against ωB97M-V": {"on_each_member's_sign": {"agree": 7, "disagree": 0}, "on_each_pair's_order": {"agree": 19, "disagree": 0, "too_close_to_tell": 2}, "mean_difference": -14.6, "mean_absolute_difference_as_percent_of_the_mean_size": 15.1, "mean_absolute_difference_in_changes_between_members_as_percent_of_their_mean_size": 10.6}, "r²SCAN-D4 against ωB97M-V": {"on_each_member's_sign": {"agree": 6, "disagree": 0, "too_close_to_tell": 1}, "on_each_pair's_order": {"agree": 17, "disagree": 1, "too_close_to_tell": 3}, "mean_difference": -30.7, "mean_absolute_difference_as_percent_of_the_mean_size": 31.9, "mean_absolute_difference_in_changes_between_members_as_percent_of_their_mean_size": 31.1}}}]}